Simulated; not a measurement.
{"property": "segregation of a dopant, solute or vacancy to a planar fault", "host": "Ta", "host_structure": "bcc", "fault": "coherent twin boundary on (1 1 2)", "guest": "In on a site of Ta", "series": ["Guests on sites of Ta at the coherent twin boundary on (1 1 2) in bcc Ta"], "definition": "A segregation energy is that of the cell with the guest at a site, less that with it at the reference, 8.8 Å from the fault's middle. A negative one means that the fault binds the guest. The crystal is mirrored across the boundary. As the clean fault relaxed, its two sides moved 0.5 Å sideways from the ideal structure's.", "method": "r²SCAN, with plane waves and PAW, in a fixed periodic cell of 156 sites, in which the faults lie 18 Å apart and the guest 9.3 Å from its images. The learned potential PET-MAD, which knows no charge, relaxed 15 starts, with the guest or its neighbours pushed off each site. r²SCAN relaxed every atom, from each ideal site, keeping each start's symmetry, with each grain's centre held sideways. The plane waves faded out smoothly about a cutoff of 360 eV, with Gaussian smearing of 0.2 eV, and energies are taken to zero width. It was relaxed on 4×4×1 k-points, and its energy is on 7×6×2 (generalised). The DFT code's search for lower electronic states ran on each final structure, on the coarser mesh, and included magnetic ones. PBEsol and RPBE repeated the main sites as single points on r²SCAN's structures, at 300 and 300 eV. The structures were scaled by 0.993 for PBEsol and 1.010 for RPBE, which brings the pure host to that functional's own volume. There is no spin–orbit coupling, and no vibration or temperature. Neighbours are listed out to 3.49 Å, or to 1.22 times the nearest one's distance if that is more.", "known_errors": "These segregation energies haven't been checked against measurements. Wider or longer cells, or denser k-meshes, moved the energies of ten substitutional solutes in nonmagnetic elemental metals by 0.005 eV (5%) on average, and at most by 0.02. Larger cells weren't tried in compounds. A search with three times the starts and no symmetry changed one of 13 cases drawn at random, none of them an interstitial, by over 0.01 eV. That was Ni in TiN, by 0.06, which can leave its site in several directions. A metal's expansion is an estimate, corrected by the finer mesh's stress and a guessed stiffness, and can differ by 0.05 Å from its relaxed structure's.", "segregation_energy_on_the_site_nearest_the_fault's_middle_eV": {"r2SCAN": -0.012, "PBEsol": -0.06, "RPBE": -0.034}, "agreement": "The methods agree on the sign. They span 0.048, or 136% of their mean size.", "sites": [{"height_ang": -0.67, "segregation_energy_eV": {"r2SCAN": -0.012, "PBEsol": -0.06, "RPBE": -0.034}, "r2SCAN": {"without_the_guest": {"neighbours_ang": "1 Ta at 2.810, 2 Ta at 2.856, 2 Ta at 2.862, 1 Ta at 2.909, 4 Ta at 3.054, 1 Ta at 3.258, 2 Ta at 3.385", "bader_charge_e": 0.02}, "neighbours_ang": "1 Ta at 2.912, 3 Ta at 2.917, 2 Ta at 2.952, 2 Ta at 3.074, 2 Ta at 3.109, 1 Ta at 3.224, 2 Ta at 3.356", "move_off_the_site_ang": 0.06, "bader_charge_e": -0.62, "segregation_on_the_coarser_mesh_eV": 0.0}}, {"height_ang": -2.08, "segregation_energy_eV": {"r2SCAN": 0.136, "PBEsol": 0.107, "RPBE": 0.103}, "r2SCAN": {"without_the_guest": {"neighbours_ang": "1 Ta at 2.810, 1 Ta at 2.824, 2 Ta at 2.843, 2 Ta at 2.856, 2 Ta at 2.862, 1 Ta at 3.281, 2 Ta at 3.289, 2 Ta at 3.385", "bader_charge_e": -0.04}, "neighbours_ang": "3 Ta at 2.905, 2 Ta at 2.921, 1 Ta at 2.927, 2 Ta at 2.947, 1 Ta at 3.225, 2 Ta at 3.279, 2 Ta at 3.396", "move_off_the_site_ang": 0.08, "bader_charge_e": -0.65, "segregation_on_the_coarser_mesh_eV": 0.154}}, {"height_ang": -3.38, "segregation_energy_eV": {"r2SCAN": 0.121}, "r2SCAN": {"without_the_guest": {"neighbours_ang": "2 Ta at 2.843, 3 Ta at 2.862, 2 Ta at 2.868, 1 Ta at 2.909, 1 Ta at 3.258, 2 Ta at 3.289, 2 Ta at 3.301, 1 Ta at 3.318", "bader_charge_e": 0.02}, "neighbours_ang": "3 Ta at 2.929, 3 Ta at 2.949, 1 Ta at 2.965, 1 Ta at 2.999, 2 Ta at 3.262, 1 Ta at 3.269, 3 Ta at 3.319", "move_off_the_site_ang": 0.02, "bader_charge_e": -0.63, "segregation_on_the_coarser_mesh_eV": 0.132}}, {"height_ang": -7.44, "segregation_energy_eV": {"r2SCAN": -0.024}, "r2SCAN": {"without_the_guest": {"neighbours_ang": "7 Ta at 2.862, 1 Ta at 2.866, 3 Ta at 3.302, 3 Ta at 3.309", "bader_charge_e": 0.0}, "neighbours_ang": "4 Ta at 2.948, 4 Ta at 2.953, 5 Ta at 3.308, 1 Ta at 3.319", "move_off_the_site_ang": 0.0, "bader_charge_e": -0.65, "segregation_on_the_coarser_mesh_eV": -0.017}}, {"height_ang": -8.79, "role": "the reference", "stands_at_eV": 0.0, "r2SCAN": {"without_the_guest": {"neighbours_ang": "8 Ta at 2.862, 6 Ta at 3.307", "bader_charge_e": 0.0}, "neighbours_ang": "8 Ta at 2.950, 6 Ta at 3.309", "move_off_the_site_ang": 0.0, "bader_charge_e": -0.65}}], "relaxation_volume_at_the_reference_from_the_cell's_pressure_r2SCAN_ang3": 2.8, "clean_fault_r2SCAN": {"energy_mJ_per_m2": 255, "expansion_along_the_normal_ang": 0.04, "volume_for_each_site_ang3": 18.09}, "perfect_crystal_r2SCAN": {"space_group": "Im-3m (229)", "unstrained_cell_to_which_the_indices_refer": {"a_ang": 3.305, "b_ang": 3.305, "c_ang": 3.305, "alpha": 90.0, "beta": 90.0, "gamma": 90.0}, "bulk_modulus_at_fixed_shape_and_sites_GPa": 200}, "structures_r2SCAN": {"about": "The atoms are those nearest the guest, in Å from it, with z along the fault's normal.", "cell_ang": [[0.0, -9.348, 0.0], [8.587, 4.674, 0.0], [0.0, 0.0, 35.15]], "at_a_height_of_-0.67_ang": ["In 0.000 0.000 0.000", "Ta -0.545 0.000 2.861", "Ta 0.899 -2.401 -1.391", "Ta 0.899 2.401 -1.391", "Ta -2.916 0.000 0.053", "Ta -1.057 0.000 -2.756", "Ta 2.950 0.000 0.104", "Ta -1.421 2.328 1.418", "Ta -1.421 -2.328 1.418", "Ta 1.484 -2.339 1.412", "Ta 1.484 2.339 1.412", "Ta 1.842 0.000 -2.646", "Ta -1.986 2.343 -1.351", "Ta -1.986 -2.343 -1.351", "Ta 2.343 0.000 2.853", "Ta -3.403 0.000 2.815", "Ta 3.737 -2.339 -1.326", "Ta 3.737 2.339 -1.326", "Ta -0.068 -2.345 -4.024", "Ta -0.068 2.345 -4.024", "Ta 0.017 4.674 0.064", "Ta -3.882 0.000 -2.659", "Ta 0.401 -2.333 4.119", "Ta 0.401 2.333 4.119", "Ta -4.263 2.332 1.422", "Ta -4.263 -2.332 1.422"], "at_the_reference": ["In 0.000 0.000 0.000", "Ta 0.985 -2.404 -1.394", "Ta 2.949 0.000 -0.001", "Ta -0.985 2.404 1.394", "Ta 0.985 2.404 -1.394", "Ta -2.949 0.000 0.001", "Ta -0.985 -2.404 1.394", "Ta 0.980 0.000 2.785", "Ta -0.980 0.000 -2.785", "Ta 1.908 0.000 -2.702", "Ta -1.908 0.000 2.702", "Ta 1.914 -2.337 1.353", "Ta -1.914 2.337 -1.353", "Ta 1.914 2.337 1.353", "Ta -1.914 -2.337 -1.353", "Ta 3.813 0.000 2.702", "Ta -3.813 0.000 -2.702", "Ta 0.000 -4.674 0.000", "Ta -3.824 2.342 1.345", "Ta 3.824 -2.342 -1.345", "Ta -3.824 -2.342 1.345", "Ta 3.824 2.342 -1.345", "Ta 0.007 -2.342 4.056", "Ta -0.007 -2.342 -4.056", "Ta 0.007 2.342 4.056", "Ta -0.007 2.342 -4.056"]}, "run_times": ["r²SCAN relaxation of the perfect crystal, in the DFT code (1 atoms): 18 s on 8 vCPUs (AMD EPYC).", "a search of a boundary's structures on the learned potential PET-MAD (26 atoms): 58 s on 16 vCPUs (AMD EPYC).", "r²SCAN relaxation of a fault, with single points of it and of the perfect crystal, in the DFT code, in which at least one calculation stopped for want of memory (26 atoms): 2,275 s on 16 vCPUs (AMD EPYC).", "a search of a guest's sites and forms on the learned potential PET-MAD (156 atoms): 27 s on 16 vCPUs (Intel Xeon).", "r²SCAN runs of the wide cell without a guest, in the DFT code, 2 runs (156 atoms): 374 to 1,662 s each on 16 vCPUs (AMD EPYC, Intel Xeon).", "r²SCAN relaxation and single point of a guest at one site, in the DFT code, 5 runs (156 atoms): 2,592 to 6,040 s each on 32 vCPUs (AMD EPYC, AMD EPYC 9755, Intel Xeon).", "PBEsol search for the perfect crystal's volume, in the DFT code (1 atoms): 7 s on 8 vCPUs (AMD EPYC).", "PBEsol single points on r²SCAN's structures, in the DFT code, 3 runs (156 atoms): 1,667 to 2,051 s each on 32 vCPUs (AMD EPYC 9755).", "RPBE search for the perfect crystal's volume, in the DFT code (1 atoms): 6 s on 8 vCPUs (AMD EPYC).", "RPBE single points on r²SCAN's structures, in the DFT code, 2 runs (156 atoms): 2,316 to 2,384 s each on 32 vCPUs (AMD EPYC 9755).", "RPBE single points on r²SCAN's structures, in the DFT code (156 atoms): 50 s on one H100."]}